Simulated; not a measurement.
{"formula": "Lu3TaO7", "space_group": "P-1", "property": "elastic stiffness", "method": {"name": "r²SCAN, from the stresses under strains of about 1% with the atoms relaxed, at 0 K", "program": "dft", "known_error": "In our tests of r²SCAN on semiconductors and insulators without moments, the bulk modulus was typically 6% from the measured one (167 crystals), and the shear modulus 4%, mostly too high (57)."}, "notes": ["The constants are the independent ones, in Voigt's notation, with x along a and y in the plane of a and b.", "The first three moduli are a polycrystal's, as Hill's means of Reuss's and Voigt's bounds, and they give the sound speeds and the Debye temperature. The hydrostatic bulk modulus is a single crystal's, in the limit of zero pressure. The minimum conductivity is Cahill's estimate of what vibrations alone would carry in the same solid fully disordered, at high temperature, and isn't the crystal's.", "An elastically stable crystal can still have unstable vibrations.", "The values leave out spin–orbit coupling.", "The remaining notes are on the crystal's structure and ground state.", "In a wide-gap oxide of Ti, V, Nb, Ta, Mo or W, the gap in r²SCAN is typically 0 to 15% below the measured edge of absorption, by our tests.", "With spin–orbit coupling a gap in r²SCAN is usually too narrow, so it needn't be nearer the real one than the gap without."], "values": {"bulk_modulus_GPa": 173, "shear_modulus_GPa": 89.3, "young_modulus_GPa": 229, "poisson_ratio": 0.28, "elastically_stable": true, "elastic_constants_GPa": {"C11": 321, "C12": 122, "C13": 125, "C22": 270, "C23": 99.7, "C33": 309, "C44": 84.2, "C55": 93.9, "C66": 97.6, "C14": 5.8, "C15": -4.2, "C16": 1.7, "C24": 4.0, "C25": 2.5, "C26": 25.2, "C34": 26.0, "C35": -23.7, "C36": 14.7, "C45": 18.6, "C46": 3.5, "C56": 3.4}, "density_g_per_cm3": 9.72, "hydrostatic_bulk_modulus_GPa": 170, "bulk_modulus_bounds_GPa": [170, 177], "shear_modulus_bounds_GPa": [86.5, 92.0], "universal_anisotropy_index": 0.36, "bulk_over_shear_modulus": 1.94, "young_moduli_along_x_y_z_GPa": [241, 207, 232], "linear_compressibilities_along_x_y_z_per_TPa": [1.44, 2.39, 2.07], "longitudinal_sound_speed_km_per_s": 5.48, "transverse_sound_speed_km_per_s": 3.03, "mean_sound_speed_km_per_s": 3.38, "debye_temperature_K": 431, "minimum_lattice_thermal_conductivity_W_per_m_K": 1.2}, "structure": {"cell": {"a": 6.235, "b": 6.353, "c": 7.437, "alpha": 73.27, "beta": 89.65, "gamma": 82.18}, "sites": [["Lu", "2i", 0.2647, 0.4613, 0.3851], ["Lu", "2i", 0.2681, 0.4525, 0.8939], ["Lu", "2i", 0.4549, 0.9926, 0.7492], ["Ta", "1a", 0, 0, 0], ["Ta", "1b", 0, 0, 0.5], ["O", "2i", 0.0734, 0.6635, 0.1096], ["O", "2i", 0.0797, 0.6753, 0.5471], ["O", "2i", 0.095, 0.9513, 0.7629], ["O", "2i", 0.2939, 0.0684, 0.0204], ["O", "2i", 0.2944, 0.0735, 0.4465], ["O", "2i", 0.4448, 0.3457, 0.6659], ["O", "2i", 0.463, 0.3605, 0.1593]], "relaxed_in": "r²SCAN", "starting_structure": "a guess, made by putting other elements into another crystal's structure, and relaxing or resizing it with learned potentials"}, "ground_state": {"method": "r²SCAN", "program": "dft", "energy_above_hull_meV_per_atom": 8, "magnetic_order": "none"}, "run_times": {"this_property": ["r²SCAN relaxation in a fixed cell for the elastic constants, 13 runs (22 atoms, 72 k-points): from 20 s (3 steps) to 42 s (5 steps) on 16 vCPUs (AMD EPYC), summing to 6.8 min."]}}